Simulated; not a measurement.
{"series": "On the (111) face of a bixbyite oxide, BF₃ converts the oxide: a metal atom leaves with F ligands, and the rest of the reagent stays", "what_changes": "the compound", "about": "These values are gathered from the members' own records, and the series may have further members that aren't given here. A pair of members is compared in the methods that have both. The methods disagree on it if two put it in opposite orders, each by more than any stated margin, and it's otherwise too close to tell if one is within that margin. Signs are counted likewise. A percentage is null where the mean size is within the margin. Agreement between methods doesn't show that they're right.", "quantities": [{"quantity": "the energy of the conversion, in eV", "methods_and_checks": ["A model of a step in thermal atomic layer etching. Materials and reagents are varied systematically, so this pair needn't be a known or workable etch. Each value is the energy of its equation's right side less the left, so a large positive one is a very unfavourable step. What isn't in square brackets is a gas. Each gas is the one written molecule, though some would condense or form dimers, as those of Al and Ga do strongly. A conversion counts from the free reagent and the bare surface, so it includes the binding of all that stays. The merely adsorbed reagent may lie far lower, so a negative value doesn't show that the oxide is etched. Plane-wave PAW DFT, with no zero-point terms. Learned potentials proposed the structures, r²SCAN+rVV10 converged them, and any other method is a single point on those. RPBE has no dispersion term, so can put a state that dispersion binds, as it does a large adsorbed molecule, far too high. This sort of step hasn't been checked against measurements on surfaces. With two or more ligands on the atom, one search alone can miss a far lower form. "], "members": [{"member": "In₂O₃", "note": "[surface] + BF₃ → [converted surface] + InF₃.", "r²SCAN+rVV10": 3.83, "HSE06-D3(BJ)": 3.81, "rev-vdW-DF2": 3.42, "RPBE": 3.01}, {"member": "Y₂O₃", "note": "[surface] + BF₃ → [converted surface] + YF₃. In the converted surface, 2 of the surface's own O have changed site. That state's energy includes this, on which the methods can differ much.", "r²SCAN+rVV10": 2.57, "HSE06-D3(BJ)": 2.72, "rev-vdW-DF2": 2.29, "RPBE": 1.76, "ωB97M-V": 2.66}], "agreement": {"margin": 0.03, "all methods but RPBE": {"on_each_member's_sign": {"agree": 2, "disagree": 0}, "on_each_pair's_order": {"agree": 1, "disagree": 0}}, "all methods": {"on_each_member's_sign": {"agree": 2, "disagree": 0}, "on_each_pair's_order": {"agree": 1, "disagree": 0}}, "HSE06-D3(BJ) against r²SCAN+rVV10": {"on_each_member's_sign": {"agree": 2, "disagree": 0}, "on_each_pair's_order": {"agree": 1, "disagree": 0}, "mean_difference": 0.065, "mean_absolute_difference_as_percent_of_the_mean_size": 2.7, "mean_absolute_difference_in_changes_between_members_as_percent_of_their_mean_size": 13.5}, "rev-vdW-DF2 against r²SCAN+rVV10": {"on_each_member's_sign": {"agree": 2, "disagree": 0}, "on_each_pair's_order": {"agree": 1, "disagree": 0}, "mean_difference": -0.345, "mean_absolute_difference_as_percent_of_the_mean_size": 10.8, "mean_absolute_difference_in_changes_between_members_as_percent_of_their_mean_size": 10.3}, "RPBE against r²SCAN+rVV10": {"on_each_member's_sign": {"agree": 2, "disagree": 0}, "on_each_pair's_order": {"agree": 1, "disagree": 0}, "mean_difference": -0.815, "mean_absolute_difference_as_percent_of_the_mean_size": 25.5, "mean_absolute_difference_in_changes_between_members_as_percent_of_their_mean_size": 0.8}}}]}